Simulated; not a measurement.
{"formula": "Y3BiO7", "space_group": "P-1", "property": "effective masses", "method": {"name": "r²SCAN without spin–orbit coupling or phonons, as the bare bands' conductivity masses, averaged over each edge's carriers at 300 K", "program": "The DFT code and BoltzTraP2 26.3.1", "known_error": "We have no test on bands as narrow as its holes', whose masses depend strongly on the functional, and whose real carriers often hop as small polarons, while in our tests the electrons' masses of 12 semiconductors were 8% off HSE06's."}, "notes": ["A carrier's mass is the harmonic mean over directions.", "The distance to the next band is the least at one k-point, among the states within 0.1 eV of the edge.", "Spin–orbit coupling on its heavy atoms can change the masses markedly.", "Coordinates of k are in the reciprocal axes of the conventional cell.", "The remaining notes are on the crystal's structure and ground state.", "The gap in r²SCAN is typically 20 to 30% too narrow, by our tests."], "caution": "The crystal's structure or ground state is in some doubt; see the notes after the results.", "values": {"electron_mass_mₑ": 0.87, "electron_masses_by_direction_mₑ": {"at 28° from b": 0.72, "at 19° from a": 0.87, "at 35° from the normal to the ab plane": 1.1}, "electron_density_of_states_mass_mₑ": 0.81, "effective_density_of_conduction_states_at_300_K_per_cm3": 1.8e+19, "conduction_bottom_at": "Γ", "distance_to_the_next_conduction_band_eV": 0.9, "hole_mass_mₑ": 3.7, "hole_masses_by_direction_mₑ": {"normal to the ac plane": 2.1, "at 6° from a": 4.2, "at 6° from c": 10}, "hole_density_of_states_mass_mₑ": 5.2, "effective_density_of_valence_states_at_300_K_per_cm3": 3e+20, "valence_top_at": "near k = (−0.48, 0.11, 0.36)", "distance_to_the_next_valence_band_eV": 0.0}, "structure": {"cell": {"a": 6.497, "b": 6.488, "c": 7.643, "alpha": 73.1, "beta": 89.69, "gamma": 81.3}, "sites": [["Y", "2i", 0.2651, 0.4768, 0.3869], ["Y", "2i", 0.271, 0.4629, 0.8827], ["Y", "2i", 0.462, 0.9944, 0.2516], ["Bi", "1a", 0, 0, 0], ["Bi", "1b", 0, 0, 0.5], ["O", "2i", 0.0672, 0.6517, 0.6206], ["O", "2i", 0.0741, 0.6708, 0.0366], ["O", "2i", 0.1209, 0.9013, 0.2754], ["O", "2i", 0.2964, 0.0712, 0.5145], ["O", "2i", 0.2996, 0.0759, 0.9517], ["O", "2i", 0.4436, 0.3515, 0.1671], ["O", "2i", 0.4545, 0.3624, 0.6555]], "relaxed_in": "r²SCAN", "starting_structure": "a guess, made by putting other elements into another crystal's structure, and relaxing or resizing it with learned potentials"}, "ground_state": {"method": "r²SCAN", "program": "dft", "energy_above_hull_meV_per_atom": 0, "magnetic_order": "none"}, "notes_on_the_results": {"notes": ["The remaining notes are on the crystal's structure and ground state.", "Learned potentials relaxed some other structures of this formula and put them higher, and DFT didn't calculate them, so one may still be lower."]}, "run_times": {"this_property": ["r²SCAN single point with band energies, 5 runs (22 atoms, 36 k-points): from 14 s (bands at 99 k-points) to 34 s (bands at 293 k-points) on 16 vCPUs (AMD EPYC), summing to 1.9 min.", "r²SCAN single point with band energies (22 atoms, 36 k-points, bands at 1 k-point): 13 s on 4 vCPUs (AMD EPYC).", "BoltzTraP2, band interpolation and Boltzmann transport (22 atoms, 6 bands, 619 irreducible k-points): 14 s on 4 vCPUs (AMD EPYC).", "Together these used 32 vCPU-minutes."]}}